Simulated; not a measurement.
{"material": "F-43m ScAuSn(110) on Fm-3m ZrO₂(110)", "family": "junctions of semiconductors and insulators", "design": {"substrate": "ZrO2 Fm-3m", "film": "ScAuSn", "fit": 1}, "method": "One abrupt interface between two stoichiometric slabs in vacuum, at 0 K, with the film strained to the substrate. Indices are on the axes of each space group's standard setting. Each crystal was relaxed beforehand in r²SCAN+rVV10 in VASP. The learned potential PET-MAD ranked its faces and endings, and with D3 chose the arrangement, and but for magnetic metals and some other magnets set the film's thinning and inner displacements and each slab's far face, which DFT holds as they are. r²SCAN+rVV10 in our DFT code (PAW, 480 eV, dipole correction) relaxed up to 6 Å on each side of the interface, and the same atoms of each slab alone, for up to three pairs of endings. The values are those of the pair with the highest work of separation less the cost of its two cuts, which is the potential's less what the bare slabs gain in DFT. Band edges are those of the unstrained bulk crystals in HSE06, plus any spin–orbit shift from r²SCAN in VASP, lined up by the atoms' potentials in each slab's middle, and followed to the interface along any field there.", "check_against_measurements": {"summary": "The valence offsets were compared with published measurements on 103 pairs, whatever face was measured, and the conduction offsets on 40, many of them derived from measured gaps. They were 0.91 and 0.93 eV off (root mean square). Half of the valence offsets were within 0.38 eV, but 19 missed by over 1 eV, and the worst by 3.9 eV. Sorted afterwards, those with a face that is said to be made neutral by a partly filled plane, or with a warning of a field, did no better than predicting no change, and those with a gap of over 6 eV were about 1.2 eV off. The work and the dipole are unchecked. About a fifth of the library was added after this comparison: most of its magnets, ordered alloys and semimetals, every crystal of over 24 atoms, and those with Pr, Nd or a noble gas.", "properties": {"valence offset": {"bar": "missed, with a mean error in a change of 0.92 eV, against a bar of 0.35 and 1.76 for predicting no change", "least_change_taken_as_resolved": "0.95 eV"}, "conduction offset": {"bar": "missed, with a mean error in a change of 0.70 eV, against a bar of 0.35 and 1.42 for predicting no change", "least_change_taken_as_resolved": "0.95 eV"}}}, "known_limit": "Our DFT code often warns that a k-mesh, which is shifted off Γ, lacks the crystal's symmetry. For 107 bulk crystals with that warning, the HSE06 gaps were within 0.1 eV of VASP's. Its effect on the slabs is untested.", "warnings": ["Nothing tests how far the two crystals would react in time, or whether this interface could be grown. Other faces, endings or oxygen contents can give very different values."], "caution": "Some of these results are doubtful; see the notes after them.", "substrate": {"formula": "ZrO2", "space_group": "Fm-3m", "lattice_lengths_A": [5.081, 5.081, 5.081], "face": "(110)", "cells_in_the_ending": 1, "outer_planes_before_relaxing": "ZrO₂, ZrO₂ at 1.8 Å", "on_the_relaxed_bare_face": "each element's outermost atom lies at a depth of 0.0 Å for O and 0.3 Å for Zr", "hse06_gap_eV": 5.0, "r2scan_rvv10_gap_without_spin_orbit_coupling_eV": 3.89, "spin_orbit_coupling_included": true, "bare_ionisation_energy_eV": 6.52, "bare_electron_affinity_eV": 1.53}, "film": {"formula": "ScAuSn", "space_group": "F-43m", "lattice_lengths_A": [6.45, 6.45, 6.45], "face": "(110)", "cells_in_the_ending": 1, "outer_planes_before_relaxing": "ScAuSn, ScAuSn at 2.3 Å", "on_the_relaxed_bare_face": "each element's outermost atom lies at a depth of 0.0 Å for Sn, 0.4 Å for Au and 0.4 Å for Sc", "note": "The lattice lengths are the unstrained crystal's, and the bare levels the strained film's.", "hse06_gap_eV": 0.16, "r2scan_rvv10_gap_without_spin_orbit_coupling_eV": 0.22, "spin_orbit_coupling_included": true, "bare_ionisation_energy_eV": 4.16, "bare_electron_affinity_eV": 4.0}, "fit": "2 cells of ScAuSn(110) on 3 of ZrO₂(110), with [001] along [1-1-2], in 54.8 Å² and 159 atoms; the film is strained by −3.5% and −3.5% in the plane and +2.9% along its normal", "values": {"valence_offset_eV": 4.4, "conduction_offset_eV": -0.44, "work_of_separation_J_per_m2": 1.81, "shortest_distance_across_A": 1.98, "interface_dipole_eV": 2.04, "alignment": "straddling (type I), with the lower conduction edge in ScAuSn and the higher valence edge in ScAuSn"}, "standard_errors": {}, "definitions": {"valence_offset_eV": "The film's valence edge less the substrate's.", "conduction_offset_eV": "The film's conduction edge less the substrate's.", "work_of_separation_J_per_m2": "The energy to part the interface into two relaxed slabs, with the film still strained.", "shortest_distance_across_A": "The shortest distance between an atom of the substrate and one of the film.", "interface_dipole_eV": "How far joining raises the film's levels against the substrate's, from where a common vacuum level puts them."}, "search": ["the learned potential PET-MAD, with D3's dispersion, relaxed 32 placings, and has a work of separation of 2.06 J/m² for this one", "ZrO₂ ends, before relaxing and in one cell of its face, in ZrO₂, ZrO₂ at 1.8 Å", "ScAuSn ends, before relaxing and in one cell of its face, in ScAuSn, ScAuSn at 2.3 Å"], "other_endings": [], "bonding": "shortest distance across 1.98 Å (Sc–O, the film's atom first); contacts within 1.17 times their covalent radii and 0.7 Å of both atoms' shortest: Sc–O 5.5 per nm² at 1.98–2.17 Å, Sn–O 1.8 per nm² at 2.17 Å, Au–Zr 1.8 per nm² at 2.79 Å, Sn–Zr 1.8 per nm² at 3.01 Å", "structure": {"cell_A": [[3.593, 5.081, 0.0], [-7.185, 5.081, 0.0], [0.0, 0.0, 56.0]], "symbols": "Zr O O Zr O O Zr O O Zr O O Zr O O Zr O O Zr O O Zr O O Zr O O Zr O O Zr O O Zr O O Zr O O Zr O O Zr O O Zr O O Zr O O Zr O O Zr O O Zr O O Zr O O Zr O O Zr O O Zr O O Zr O O Zr O O Zr O O Zr O O Zr O O Zr O O Zr O O Zr O O Zr O O Sc Au Sn Sc Au Sn Sc Au Sn Sc Au Sn Sc Au Sn Sc Au Sn Sc Au Sn Sc Au Sn Sc Au Sn Sc Au Sn Sc Au Sn Sc Au Sn Sc Au Sn Sc Au Sn Sc Au Sn Sc Au Sn Sc Au Sn Sc Au Sn Sc Au Sn Sc Au Sn", "substrate_atoms": 99, "positions_from_the_learned_potential_A": [[-3.59, 5.08, 7.19], [-1.8, 6.31, 6.92], [-5.39, 3.86, 6.92], [-1.79, 7.62, 8.58], [-3.59, 8.88, 8.76], [-3.59, 6.35, 8.76], [-3.59, 5.08, 10.63], [-1.8, 6.35, 10.55], [-5.39, 3.82, 10.55], [-1.8, 7.62, 12.34], [-3.59, 8.89, 12.34], [-3.59, 6.35, 12.34], [-3.59, 5.08, 14.14], [-1.8, 6.35, 14.14], [-5.39, 3.81, 14.14], [-1.8, 7.62, 15.93], [-3.59, 8.89, 15.93], [-3.59, 6.35, 15.93], [-3.59, 5.08, 17.73], [-1.8, 6.35, 17.73], [-5.39, 3.81, 17.73], [-1.8, 7.62, 19.53], [-3.59, 8.89, 19.53], [-3.59, 6.35, 19.53], [-3.58, 5.07, 21.27], [-1.85, 6.24, 21.35], [-1.73, 8.77, 21.44], [-1.88, 7.57, 23.21], [-3.7, 9.03, 23.05], [-3.69, 6.54, 23.18], [-3.77, 5.15, 24.84], [-1.79, 5.97, 24.91], [-5.44, 3.87, 24.72], [-3.59, 10.16, 7.19], [-5.39, 6.31, 6.92], [1.8, 3.86, 6.92], [-5.39, 7.62, 8.58], [0.0, 3.8, 8.76], [0.0, 1.27, 8.76], [3.59, 5.08, 10.63], [-5.39, 6.35, 10.55], [1.8, 3.82, 10.55], [1.8, 2.54, 12.34], [0.0, 3.81, 12.34], [-0.0, 1.27, 12.34], [0.0, 0.0, 14.14], [-5.39, 6.35, 14.14], [1.8, 3.81, 14.14], [1.8, 2.54, 15.93], [0.0, 3.81, 15.93], [-0.0, 1.27, 15.93], [0.0, 0.0, 17.73], [-5.39, 6.35, 17.73], [1.8, 3.81, 17.73], [1.8, 2.54, 19.53], [0.0, 3.81, 19.53], [-0.0, 1.27, 19.53], [-7.09, 5.09, 21.27], [-5.35, 6.22, 21.27], [1.63, 3.69, 21.39], [1.76, 2.69, 23.2], [-0.17, 3.93, 23.36], [0.12, 1.37, 23.06], [0.02, 0.08, 24.78], [-5.45, 6.42, 25.14], [1.84, 3.87, 24.98], [0.0, 5.08, 7.19], [1.8, 6.31, 6.92], [-1.8, 3.86, 6.92], [-1.79, 2.54, 8.58], [-3.59, 3.8, 8.76], [0.0, 6.35, 8.76], [-0.0, 5.08, 10.63], [-1.8, 1.27, 10.55], [-1.8, 3.82, 10.55], [-1.8, 2.54, 12.34], [-3.59, 3.81, 12.34], [-0.0, 6.35, 12.34], [-0.0, 5.08, 14.14], [-1.8, 1.27, 14.14], [-1.8, 3.81, 14.14], [-1.8, 2.54, 15.93], [-3.59, 3.81, 15.93], [-0.0, 6.35, 15.93], [-0.0, 5.08, 17.73], [1.8, 6.35, 17.73], [-1.8, 3.81, 17.73], [-1.8, 2.54, 19.53], [-3.59, 3.81, 19.53], [-0.0, 6.35, 19.53], [-0.04, 5.08, 21.25], [1.82, 6.24, 21.36], [-1.75, 3.73, 21.27], [-1.77, 2.5, 22.99], [-3.27, 3.99, 23.25], [-0.04, 6.54, 23.06], [0.2, 5.35, 24.87], [-1.72, 1.44, 24.78], [-3.17, 4.12, 26.49], [-5.65, 4.06, 48.7], [-2.89, 4.14, 48.77], [-3.76, 6.73, 49.08], [-2.1, 5.27, 46.47], [-3.0, 7.81, 46.46], [-3.86, 2.78, 46.45], [-2.09, 9.08, 44.11], [-2.97, 4.03, 44.11], [-3.85, 6.6, 44.11], [1.5, 2.73, 41.76], [-2.97, 7.84, 41.76], [-3.85, 2.79, 41.76], [-2.09, 9.08, 39.42], [0.62, 1.49, 39.42], [-3.85, 6.6, 39.42], [-2.09, 5.27, 37.07], [-2.97, 7.84, 37.07], [-0.25, 0.25, 37.07], [-2.09, 9.08, 34.72], [-2.97, 4.03, 34.72], [-3.85, 6.6, 34.72], [-2.09, 5.27, 32.38], [-2.97, 7.84, 32.38], [-3.85, 2.79, 32.38], [-2.13, 9.1, 30.04], [-2.97, 4.02, 30.05], [-3.88, 6.6, 30.0], [-2.11, 5.28, 27.68], [-3.08, 7.85, 27.7], [-0.38, 7.76, 27.83], [-2.05, 1.52, 48.7], [0.7, 1.6, 48.77], [-0.16, 4.19, 49.08], [1.5, 2.73, 46.47], [0.6, 5.27, 46.46], [-0.27, 0.24, 46.45], [1.5, 6.54, 44.11], [0.62, 1.49, 44.11], [-0.25, 4.06, 44.11], [-2.09, 5.27, 41.76], [0.62, 5.3, 41.76], [-0.25, 0.25, 41.76], [1.5, 6.54, 39.42], [-2.97, 4.03, 39.42], [-0.25, 4.06, 39.42], [1.5, 2.73, 37.07], [0.62, 5.3, 37.07], [-3.85, 2.79, 37.07], [1.5, 6.54, 34.72], [0.62, 1.49, 34.72], [-0.25, 4.06, 34.72], [1.5, 2.73, 32.38], [0.62, 5.3, 32.38], [-0.25, 0.25, 32.38], [1.52, 6.52, 30.04], [0.63, 1.52, 30.05], [-0.24, 4.06, 30.02], [1.58, 2.73, 26.76], [0.55, 5.2, 27.66], [-0.29, 0.31, 27.77]], "relaxed_positions_A": [[-3.59, 5.08, 7.19], [-1.8, 6.31, 6.92], [-5.39, 3.86, 6.92], [-1.79, 7.62, 8.58], [-3.59, 8.88, 8.76], [-3.59, 6.35, 8.76], [-3.59, 5.08, 10.63], [-1.8, 6.35, 10.55], [-5.39, 3.82, 10.55], [-1.8, 7.62, 12.34], [-3.59, 8.89, 12.34], [-3.59, 6.35, 12.34], [-3.59, 5.08, 14.14], [-1.8, 6.35, 14.14], [-5.39, 3.81, 14.14], [-1.8, 7.62, 15.93], [-3.59, 8.89, 15.93], [-3.59, 6.35, 15.93], [-3.59, 5.08, 17.73], [-1.8, 6.35, 17.73], [-5.39, 3.81, 17.73], [-1.8, 7.62, 19.53], [-3.59, 8.89, 19.53], [-3.59, 6.35, 19.53], [-3.59, 5.06, 21.33], [-1.86, 6.21, 21.34], [-1.73, 8.74, 21.43], [-1.89, 7.54, 23.24], [-3.72, 9.03, 23.07], [-3.74, 6.53, 23.15], [-3.77, 5.2, 24.88], [-1.78, 6.04, 24.81], [-5.43, 3.92, 24.69], [-3.59, 10.16, 7.19], [-5.39, 6.31, 6.92], [1.8, 3.86, 6.92], [-5.39, 7.62, 8.58], [0.0, 3.8, 8.76], [0.0, 1.27, 8.76], [3.59, 5.08, 10.63], [-5.39, 6.35, 10.55], [1.8, 3.82, 10.55], [1.8, 2.54, 12.34], [0.0, 3.81, 12.34], [0.0, 1.27, 12.34], [0.0, 0.0, 14.14], [-5.39, 6.35, 14.14], [1.8, 3.81, 14.14], [1.8, 2.54, 15.93], [0.0, 3.81, 15.93], [0.0, 1.27, 15.93], [0.0, 0.0, 17.73], [-5.39, 6.35, 17.73], [1.8, 3.81, 17.73], [1.8, 2.54, 19.53], [0.0, 3.81, 19.53], [0.0, 1.27, 19.53], [-7.09, 5.08, 21.3], [-5.36, 6.17, 21.2], [1.63, 3.65, 21.38], [1.74, 2.71, 23.26], [-0.16, 3.97, 23.33], [0.13, 1.37, 23.04], [0.03, 0.08, 24.81], [-5.5, 6.46, 25.15], [1.81, 3.9, 25.0], [0.0, 5.08, 7.19], [1.8, 6.31, 6.92], [-1.8, 3.86, 6.92], [-1.79, 2.54, 8.58], [-3.59, 3.8, 8.76], [0.0, 6.35, 8.76], [-0.0, 5.08, 10.63], [-1.8, 1.27, 10.55], [-1.8, 3.82, 10.55], [-1.8, 2.54, 12.34], [-3.59, 3.81, 12.34], [0.0, 6.35, 12.34], [0.0, 5.08, 14.14], [-1.8, 1.27, 14.14], [-1.8, 3.81, 14.14], [-1.8, 2.54, 15.93], [-3.59, 3.81, 15.93], [0.0, 6.35, 15.93], [0.0, 5.08, 17.73], [1.8, 6.35, 17.73], [-1.8, 3.81, 17.73], [-1.8, 2.54, 19.53], [-3.59, 3.81, 19.53], [0.0, 6.35, 19.53], [-0.04, 5.07, 21.31], [1.83, 6.21, 21.34], [-1.74, 3.7, 21.25], [-1.76, 2.5, 22.99], [-3.23, 4.02, 23.26], [-0.02, 6.57, 23.0], [0.21, 5.37, 24.89], [-1.72, 1.45, 24.77], [-3.13, 4.12, 26.45], [-5.63, 4.12, 48.71], [-2.88, 4.2, 48.77], [-3.74, 6.79, 49.08], [-2.08, 5.33, 46.47], [-2.98, 7.87, 46.46], [-3.85, 2.83, 46.46], [-2.08, 9.14, 44.12], [-2.96, 4.09, 44.12], [-3.83, 6.66, 44.11], [1.51, 2.79, 41.77], [-2.96, 7.9, 41.77], [-3.83, 2.85, 41.77], [-2.08, 9.14, 39.42], [0.63, 1.54, 39.42], [-3.83, 6.66, 39.42], [-2.08, 5.33, 37.08], [-2.96, 7.9, 37.08], [-0.24, 0.31, 37.08], [-2.08, 9.14, 34.73], [-2.96, 4.09, 34.73], [-3.83, 6.66, 34.73], [-2.08, 5.33, 32.38], [-2.96, 7.9, 32.38], [-3.83, 2.85, 32.38], [-2.12, 9.14, 30.02], [-2.98, 4.06, 30.06], [-3.87, 6.65, 30.03], [-2.12, 5.26, 27.72], [-3.08, 7.85, 27.66], [-0.37, 7.78, 27.86], [-2.04, 1.58, 48.71], [0.71, 1.66, 48.77], [-0.15, 4.25, 49.08], [1.51, 2.79, 46.47], [0.61, 5.33, 46.46], [-0.25, 0.29, 46.46], [1.51, 6.6, 44.12], [0.63, 1.54, 44.12], [-0.24, 4.12, 44.11], [-2.08, 5.33, 41.77], [0.63, 5.36, 41.77], [-0.24, 0.31, 41.77], [1.51, 6.6, 39.42], [-2.96, 4.09, 39.42], [-0.24, 4.12, 39.42], [1.51, 2.79, 37.08], [0.63, 5.36, 37.08], [-3.83, 2.85, 37.08], [1.51, 6.6, 34.73], [0.63, 1.54, 34.73], [-0.24, 4.12, 34.73], [1.51, 2.79, 32.38], [0.63, 5.36, 32.38], [-0.24, 0.31, 32.38], [1.52, 6.57, 30.03], [0.65, 1.57, 30.04], [-0.23, 4.11, 30.04], [1.55, 2.73, 26.81], [0.53, 5.22, 27.65], [-0.31, 0.32, 27.79]], "largest_force_eV_per_A": 0.068}, "notes_on_the_results": {"warnings": ["The slab of ScAuSn carries a field, by which its levels are put 0.16 eV higher at the interface than in its middle. The values are less sure for that.", "In the slab of ScAuSn, the elements' potentials have shifted from the bulk's by amounts that differ by 0.32 eV, and their mean places its edges.", "Alone, the slab of ScAuSn has states deep in its gap, as a face that isn't fully reconstructed does. Its bare levels, the dipole and the work may therefore be far from a real surface's, and so may the line-up where the crystals hardly bond.", "The joined cell has next to no gap in r²SCAN, so the offsets depend on how the states there are filled.", "The joined cell has rearranged, moving an atom of O in ZrO₂ by 2.1 Å, and another search could end elsewhere.", "The crystals have begun to react or mix, and the values include that. These atoms have lost at least half of their shortest bonds to their own crystal, and are bonded to the other: 1 O of ZrO₂ (from Zr to Sc)."]}, "run_times": ["structure search with the learned potential PET-MAD and D3 (159 atoms): 338 s on 16 vCPUs (Intel Xeon).", "r²SCAN+rVV10 potentials and edges of a bulk crystal in our DFT code, 2 runs (3 atoms): 3 to 4 s each on 16 vCPUs (AMD EPYC).", "HSE06 band edges of a bulk crystal in our DFT code, 2 runs (3 atoms): 7 to 10 s each on 16 vCPUs (AMD EPYC, Intel Xeon).", "r²SCAN+rVV10 relaxation of a slab in our DFT code, 3 runs (60 to 159 atoms): 64 to 1,187 s each on 16 vCPUs (AMD EPYC, Intel Xeon).", "r²SCAN+rVV10 single point of a slab in our DFT code, 3 runs (60 to 159 atoms): 42 to 429 s each on 16 vCPUs (AMD EPYC, Intel Xeon)."]}